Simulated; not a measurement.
{"material": "P2/c InNbO₄(010) on P6₃mc AlN(11-20)", "family": "junctions of semiconductors and insulators", "design": {"substrate": "AlN", "film": "InNbO4", "fit": 1}, "method": "One abrupt interface between two stoichiometric slabs in vacuum, at 0 K, with the film strained to the substrate. Indices are on the axes of each space group's standard setting. Each crystal was relaxed beforehand in r²SCAN+rVV10 in VASP. The learned potential PET-MAD ranked its faces and endings, and with D3 chose the arrangement, and but for magnetic metals and some other magnets set the film's thinning and inner displacements and each slab's far face, which DFT holds as they are. r²SCAN+rVV10 in our DFT code (PAW, 480 eV, dipole correction) relaxed up to 6 Å on each side of the interface, and the same atoms of each slab alone, for up to three pairs of endings. The values are those of the pair with the highest work of separation less the cost of its two cuts, which is the potential's less what the bare slabs gain in DFT. Band edges are those of the unstrained bulk crystals in HSE06, plus any spin–orbit shift from r²SCAN in VASP, lined up by the atoms' potentials in each slab's middle, and followed to the interface along any field there.", "check_against_measurements": {"summary": "The valence offsets were compared with published measurements on 103 pairs, whatever face was measured, and the conduction offsets on 40, many of them derived from measured gaps. They were 0.91 and 0.93 eV off (root mean square). Half of the valence offsets were within 0.38 eV, but 19 missed by over 1 eV, and the worst by 3.9 eV. Sorted afterwards, those with a face that is said to be made neutral by a partly filled plane, or with a warning of a field, did no better than predicting no change, and those with a gap of over 6 eV were about 1.2 eV off. The work and the dipole are unchecked. About a fifth of the library was added after this comparison: most of its magnets, ordered alloys and semimetals, every crystal of over 24 atoms, and those with Pr, Nd or a noble gas.", "properties": {"valence offset": {"bar": "missed, with a mean error in a change of 0.92 eV, against a bar of 0.35 and 1.76 for predicting no change", "least_change_taken_as_resolved": "0.95 eV"}, "conduction offset": {"bar": "missed, with a mean error in a change of 0.70 eV, against a bar of 0.35 and 1.42 for predicting no change", "least_change_taken_as_resolved": "0.95 eV"}}}, "warnings": ["Nothing tests how far the two crystals would react in time, or whether this interface could be grown. Other faces, endings or oxygen contents can give very different values."], "substrate": {"formula": "AlN", "space_group": "P6_3mc", "lattice_lengths_A": [3.102, 3.102, 4.972], "face": "(11-20)", "cells_in_the_ending": 1, "outer_planes_before_relaxing": "Al₂N₂, Al₂N₂ at 1.6 Å", "on_the_relaxed_bare_face": "each element's outermost atom lies at a depth of 0.0 Å for N and 0.2 Å for Al", "hse06_gap_eV": 5.64, "r2scan_rvv10_gap_without_spin_orbit_coupling_eV": 4.88, "spin_orbit_coupling_included": false, "bare_ionisation_energy_eV": 6.85, "bare_electron_affinity_eV": 1.2}, "film": {"formula": "InNbO4", "space_group": "P2/c", "lattice_lengths_A": [4.849, 5.783, 5.146], "face": "(010)", "cells_in_the_ending": 1, "outer_planes_before_relaxing": "O₂, In at 0.4 Å, Nb at 1.2 Å, O₂ at 1.6 Å", "on_the_relaxed_bare_face": "each element's outermost atom lies at a depth of 0.0 Å for O, 0.6 Å for In and 1.0 Å for Nb", "note": "The lattice lengths are the unstrained crystal's, and the bare levels the strained film's.", "hse06_gap_eV": 4.87, "r2scan_rvv10_gap_without_spin_orbit_coupling_eV": 3.82, "spin_orbit_coupling_included": true, "bare_ionisation_energy_eV": 8.05, "bare_electron_affinity_eV": 3.18}, "fit": "1 cell of InNbO₄(010) on 1 of AlN(11-20), with [100] along [0001], in 26.7 Å² and 96 atoms; the film is strained by +4.8% and +2.2% in the plane and −3.0% along its normal", "values": {"valence_offset_eV": -0.98, "conduction_offset_eV": -1.75, "work_of_separation_J_per_m2": 3.11, "shortest_distance_across_A": 1.79, "interface_dipole_eV": 0.22, "alignment": "staggered (type II), with the lower conduction edge in InNbO₄ and the higher valence edge in AlN"}, "standard_errors": {}, "definitions": {"valence_offset_eV": "The film's valence edge less the substrate's.", "conduction_offset_eV": "The film's conduction edge less the substrate's.", "work_of_separation_J_per_m2": "The energy to part the interface into two relaxed slabs, with the film still strained.", "shortest_distance_across_A": "The shortest distance between an atom of the substrate and one of the film.", "interface_dipole_eV": "How far joining raises the film's levels against the substrate's, from where a common vacuum level puts them."}, "search": ["the learned potential PET-MAD, with D3's dispersion, relaxed 32 placings, and has a work of separation of 3.10 J/m² for this one", "AlN ends, before relaxing and in one cell of its face, in Al₂N₂, Al₂N₂ at 1.6 Å", "InNbO₄ ends, before relaxing and in one cell of its face, in O₂, In at 0.4 Å, Nb at 1.2 Å, O₂ at 1.6 Å"], "other_endings": [], "bonding": "shortest distance across 1.79 Å (O–Al, the film's atom first); contacts within 1.17 times their covalent radii and 0.7 Å of both atoms' shortest: O–Al 7.5 per nm² at 1.79 Å, In–N 3.7 per nm² at 2.16 Å, Nb–N 3.7 per nm² at 2.28 Å", "structure": {"cell_A": [[4.972, 0.0, 0.0], [0.0, 5.372, 0.0], [0.0, 0.0, 53.76]], "symbols": "Al Al N N Al Al N N Al Al N N Al Al N N Al Al N N Al Al N N Al Al N N Al Al N N Al Al N N Al Al N N Al Al N N Al Al N N O O In Nb O O O O Nb In O O O O In Nb O O O O Nb In O O O O In Nb O O O O Nb In O O O O In Nb O O O O Nb In O O", "substrate_atoms": 48, "positions_from_the_learned_potential_A": [[4.87, 0.73, 7.44], [2.38, 4.64, 7.44], [3.11, 0.9, 7.27], [0.62, 4.48, 7.27], [0.0, 3.57, 8.75], [2.49, 1.8, 8.75], [3.08, 3.58, 8.79], [0.59, 1.79, 8.79], [4.96, 0.89, 10.37], [2.48, 4.48, 10.37], [3.06, 0.91, 10.35], [0.58, 4.47, 10.35], [4.96, 3.58, 11.9], [2.48, 1.79, 11.9], [3.07, 3.58, 11.9], [0.58, 1.79, 11.9], [4.96, 0.9, 13.45], [2.48, 4.48, 13.45], [3.07, 0.9, 13.45], [0.58, 4.48, 13.45], [4.96, 3.58, 15.0], [2.48, 1.79, 15.0], [3.07, 3.58, 15.0], [0.58, 1.79, 15.0], [4.96, 0.9, 16.55], [2.48, 4.48, 16.55], [3.07, 0.9, 16.55], [0.58, 4.48, 16.55], [4.96, 3.58, 18.1], [2.48, 1.79, 18.1], [3.07, 3.58, 18.1], [0.58, 1.79, 18.1], [4.96, 0.89, 19.65], [2.48, 4.48, 19.66], [3.07, 0.89, 19.63], [0.58, 4.48, 19.65], [4.96, 3.58, 21.2], [2.48, 1.79, 21.17], [3.07, 3.58, 21.21], [0.58, 1.79, 21.2], [4.96, 0.89, 22.75], [2.49, 4.46, 22.79], [3.07, 0.88, 22.68], [0.59, 4.48, 22.74], [4.96, 3.57, 24.25], [2.47, 1.77, 24.21], [3.08, 3.53, 24.36], [0.61, 1.82, 24.27], [1.42, 0.89, 46.49], [3.82, 2.92, 46.49], [0.13, 4.58, 45.92], [2.61, 1.9, 45.48], [1.56, 3.53, 44.95], [3.68, 0.29, 44.96], [3.68, 2.97, 43.76], [1.58, 0.87, 43.77], [2.63, 4.6, 43.32], [0.14, 1.91, 42.59], [3.93, 0.04, 42.23], [1.33, 3.79, 42.23], [1.34, 1.11, 40.89], [3.93, 2.72, 40.89], [0.14, 4.6, 40.56], [2.63, 1.91, 39.77], [1.59, 3.59, 39.37], [3.67, 0.24, 39.37], [3.67, 2.93, 38.16], [1.59, 0.9, 38.16], [2.63, 4.6, 37.76], [0.14, 1.91, 36.97], [3.92, 0.04, 36.64], [1.34, 3.79, 36.64], [1.34, 1.11, 35.28], [3.93, 2.72, 35.28], [0.14, 4.6, 34.95], [2.63, 1.91, 34.16], [1.59, 3.59, 33.76], [3.67, 0.24, 33.76], [3.67, 2.93, 32.55], [1.59, 0.9, 32.55], [2.63, 4.6, 32.15], [0.14, 1.91, 31.36], [3.92, 0.04, 31.03], [1.34, 3.79, 31.03], [1.4, 1.09, 29.8], [4.0, 2.67, 29.63], [0.16, 4.6, 29.34], [2.6, 1.89, 28.6], [1.59, 3.51, 28.15], [3.84, 0.21, 27.97], [3.57, 2.84, 26.92], [1.58, 0.72, 27.3], [2.5, 4.41, 26.39], [4.91, 1.25, 26.24], [3.14, 0.57, 25.37], [0.74, 4.32, 25.69]], "relaxed_positions_A": [[4.87, 0.73, 7.44], [2.38, 4.64, 7.44], [3.11, 0.9, 7.27], [0.62, 4.48, 7.27], [0.0, 3.57, 8.75], [2.49, 1.8, 8.75], [3.08, 3.58, 8.79], [0.59, 1.79, 8.79], [4.96, 0.89, 10.37], [2.48, 4.48, 10.37], [3.06, 0.91, 10.35], [0.58, 4.47, 10.35], [4.96, 3.58, 11.9], [2.48, 1.79, 11.9], [3.07, 3.58, 11.9], [0.58, 1.79, 11.9], [4.96, 0.9, 13.45], [2.48, 4.48, 13.45], [3.07, 0.9, 13.45], [0.58, 4.48, 13.45], [4.96, 3.58, 15.0], [2.48, 1.79, 15.0], [3.07, 3.58, 15.0], [0.58, 1.79, 15.0], [4.96, 0.9, 16.55], [2.48, 4.48, 16.55], [3.07, 0.9, 16.55], [0.58, 4.48, 16.55], [4.96, 3.58, 18.1], [2.48, 1.79, 18.1], [3.07, 3.58, 18.1], [0.58, 1.79, 18.1], [4.96, 0.89, 19.65], [2.48, 4.47, 19.66], [3.07, 0.89, 19.64], [0.58, 4.48, 19.65], [4.97, 3.58, 21.2], [2.48, 1.79, 21.18], [3.07, 3.58, 21.22], [0.58, 1.79, 21.2], [4.96, 0.89, 22.76], [2.49, 4.46, 22.8], [3.07, 0.88, 22.69], [0.59, 4.48, 22.75], [4.97, 3.57, 24.26], [2.48, 1.76, 24.22], [3.08, 3.53, 24.38], [0.62, 1.82, 24.28], [1.42, 0.88, 46.51], [3.81, 2.91, 46.51], [0.13, 4.58, 45.94], [2.61, 1.9, 45.49], [1.56, 3.52, 44.97], [3.68, 0.28, 44.98], [3.68, 2.96, 43.78], [1.58, 0.86, 43.78], [2.63, 4.59, 43.34], [0.14, 1.91, 42.61], [3.93, 0.03, 42.25], [1.33, 3.78, 42.25], [1.34, 1.1, 40.91], [3.92, 2.71, 40.91], [0.14, 4.59, 40.58], [2.63, 1.91, 39.79], [1.59, 3.58, 39.39], [3.67, 0.23, 39.39], [3.67, 2.92, 38.18], [1.59, 0.9, 38.18], [2.63, 4.59, 37.78], [0.14, 1.91, 36.99], [3.92, 0.03, 36.66], [1.34, 3.79, 36.66], [1.34, 1.1, 35.3], [3.92, 2.71, 35.3], [0.14, 4.59, 34.97], [2.63, 1.91, 34.18], [1.59, 3.58, 33.78], [3.67, 0.23, 33.78], [3.67, 2.92, 32.57], [1.59, 0.9, 32.57], [2.63, 4.59, 32.17], [0.14, 1.91, 31.38], [3.92, 0.03, 31.05], [1.34, 3.79, 31.05], [1.39, 1.07, 29.82], [3.98, 2.68, 29.67], [0.16, 4.59, 29.35], [2.59, 1.88, 28.62], [1.57, 3.49, 28.16], [3.83, 0.22, 27.98], [3.58, 2.85, 26.95], [1.57, 0.73, 27.31], [2.51, 4.41, 26.4], [4.91, 1.28, 26.26], [3.15, 0.57, 25.38], [0.74, 4.32, 25.71]], "largest_force_eV_per_A": 0.072}, "run_times": ["structure search with the learned potential PET-MAD and D3 (96 atoms): 188 s on 16 vCPUs (AMD EPYC).", "r²SCAN+rVV10 potentials and edges of a bulk crystal in our DFT code, 2 runs (4 to 12 atoms): 4 to 7 s each on 16 vCPUs (AMD EPYC).", "HSE06 band edges of a bulk crystal in our DFT code, 2 runs (4 to 12 atoms): 8 to 10 s each on 16 vCPUs (AMD EPYC, Intel Xeon).", "r²SCAN+rVV10 relaxation of a slab in our DFT code, 3 runs (48 to 96 atoms): 25 to 89 s each on 16 vCPUs (AMD EPYC, Intel Xeon).", "r²SCAN+rVV10 single point of a slab in our DFT code, 3 runs (48 to 96 atoms): 10 to 40 s each on 16 vCPUs (AMD EPYC)."]}